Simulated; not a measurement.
{"formula": "HgAlIO6", "space_group": "P-31c", "property": "orbital make-up of the electronic states", "method": {"name": "r²SCAN, with Löwdin's projections of the states", "program": "our DFT code", "known_error": "In our tests on 61 crystals, our DFT code and VASP agreed within 0.05 eV on a centre and 1 point on a share nine times in ten, but another choice of orbitals often changes a share by 10 to 60% of itself, and typically moves a centre by 0.1 eV, or by 0.3 for an early metal's d and 0.7 for a metal's p."}, "notes": ["Our DFT code projects the states on free atoms' orbitals, made orthogonal by Löwdin's method, and our own script averages over energy, so counts and shares are approximate.", "A shell's centre is the mean energy of the middle 80% of its filled states, over all its element's atoms, and its marks are the means around their 10% and 90% points. Its count includes its share of the bonds, so a formally empty shell has one too.", "What a shell has below the lowest energy that is counted, as in the 2s bands of N, O and F, is left out, so its count can be short.", "Energies are from the valence-band top, and states are counted down to −12 eV, or −17 for Hg 5d. A shell may have gaps between its marks, so its centre is a mean and needn't be a level. Weight in a distant band can pull a mark far out, and the centre too.", "The shares of the highest filled and the lowest empty state are means over any states that are degenerate with them. Those within 0.3 eV can differ, since a flatter band nearby can outweigh that state.", "These states are calculated without spin–orbit coupling, which would split Hg 5d and I 5p.", "The remaining notes are on the crystal's structure and ground state.", "The gap in r²SCAN is typically 20 to 30% too narrow, by our tests."], "caution": "Some of these results are doubtful; see the notes after them.", "values": {"filled_shells": {"Hg 5d": {"electrons_per_atom": 9.9, "centre_eV": -4.29, "lower_mark_eV": -5.5, "upper_mark_eV": -1.9}, "Al 3p": {"electrons_per_atom": 0.7, "centre_eV": -4.34, "lower_mark_eV": -7.4, "upper_mark_eV": -2.3}, "I 5p": {"electrons_per_atom": 1.5, "centre_eV": -6.4, "lower_mark_eV": -7.0, "upper_mark_eV": -4.1}, "O 2p": {"electrons_per_atom": 5.0, "centre_eV": -2.79, "lower_mark_eV": -6.4, "upper_mark_eV": -0.7}}, "shares_within_0.3_eV_of_the_valence_band_top_percent": {"O 2p": 78, "Hg 5d": 19, "the rest": 3}, "shares_within_0.3_eV_of_the_conduction_band_bottom_percent": {"O 2p": 26, "the rest": 73}, "shares_of_the_highest_filled_state_percent": {"O 2p": 77, "Hg 5d": 20, "the rest": 3}, "shares_of_the_lowest_empty_state_percent": {"O 2p": 21, "the rest": 79}}, "structure": {"cell": {"a": 5.034, "c": 9.968}, "sites": [["Hg", "2b", 0, 0, 0], ["Al", "2c", "1/3", "2/3", 0.25], ["I", "2d", "2/3", "1/3", 0.25], ["O", "12i", 0.0031, 0.377, 0.6453]], "relaxed_in": "r²SCAN", "starting_structure": "a guess, made by putting other elements into another crystal's structure, and relaxing or resizing it with learned potentials"}, "ground_state": {"method": "r²SCAN", "program": "our DFT code", "energy_above_hull_meV_per_atom": 0, "magnetic_order": "none"}, "notes_on_the_results": {"notes": ["The rest of the states lies in shells that aren't named, such as most elements' outer s, or in no orbital, as between the atoms. At the conduction-band bottom it is so large that the named shells are a poor description. Most metals' empty p shells aren't projected on, so their neighbours' counts and shares take in part of that weight."]}, "run_times": {"this_property": ["Our DFT code, r²SCAN single point with density of states (18 atoms, 108 k-points, 1,014-point k-mesh for the density of states): 29 s on 16 vCPUs (Intel Xeon)."]}}